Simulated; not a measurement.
{"series": "The 180° wall on (21-30), an IDB* with a kink every 2½ cells, whose step moves those kinks, in AlN with about 8% of its Al replaced, in arrangement 2", "what_changes": "the guests", "about": "These values are gathered from the members' own records, and the series may have further members that aren't given here. A pair of members is compared in the methods that have both. The methods disagree on it if two put it in opposite orders, each by more than any stated margin, and it's otherwise too close to tell if one is within that margin. Signs are counted likewise. A percentage is null where the mean size is within the margin. Agreement between methods doesn't show that they're right.", "quantities": [{"quantity": "the wall's energy, in mJ/m²", "methods_and_checks": ["Plane-wave PAW DFT at 0 K in the DFT code. The structures are r²SCAN+rVV10's, and the other methods are single points on those, scaled to their own lattices. No directly measured wall energy was found to check these against."], "members": [{"member": "B", "r²SCAN+rVV10": 308.0, "r²SCAN": 294.0, "PBEsol": 302.0, "LDA": 318.0, "HSE06": 299.0}, {"member": "Ga", "r²SCAN+rVV10": 298.0, "r²SCAN": 284.0, "PBEsol": 293.0, "LDA": 308.0, "HSE06": 287.0}, {"member": "Sc", "r²SCAN+rVV10": 275.0, "r²SCAN": 261.0, "PBEsol": 267.0, "LDA": 281.0, "HSE06": 264.0}, {"member": "Y", "r²SCAN+rVV10": 261.0, "r²SCAN": 247.0, "PBEsol": 254.0, "LDA": 269.0, "HSE06": 248.0}], "agreement": {"margin": 10.0, "all methods": {"on_each_member's_sign": {"agree": 4, "disagree": 0}, "on_each_pair's_order": {"agree": 5, "disagree": 0, "too_close_to_tell": 1}}, "r²SCAN against r²SCAN+rVV10": {"on_each_member's_sign": {"agree": 4, "disagree": 0}, "on_each_pair's_order": {"agree": 5, "disagree": 0, "too_close_to_tell": 1}, "mean_difference": -14.0, "mean_absolute_difference_as_percent_of_the_mean_size": 4.9, "mean_absolute_difference_in_changes_between_members_as_percent_of_their_mean_size": 0.0}, "PBEsol against r²SCAN+rVV10": {"on_each_member's_sign": {"agree": 4, "disagree": 0}, "on_each_pair's_order": {"agree": 5, "disagree": 0, "too_close_to_tell": 1}, "mean_difference": -6.5, "mean_absolute_difference_as_percent_of_the_mean_size": 2.3, "mean_absolute_difference_in_changes_between_members_as_percent_of_their_mean_size": 6.1}, "LDA against r²SCAN+rVV10": {"on_each_member's_sign": {"agree": 4, "disagree": 0}, "on_each_pair's_order": {"agree": 5, "disagree": 0, "too_close_to_tell": 1}, "mean_difference": 8.5, "mean_absolute_difference_as_percent_of_the_mean_size": 3.0, "mean_absolute_difference_in_changes_between_members_as_percent_of_their_mean_size": 8.5}, "HSE06 against r²SCAN+rVV10": {"on_each_member's_sign": {"agree": 4, "disagree": 0}, "on_each_pair's_order": {"agree": 5, "disagree": 0, "too_close_to_tell": 1}, "mean_difference": -11.0, "mean_absolute_difference_as_percent_of_the_mean_size": 3.9, "mean_absolute_difference_in_changes_between_members_as_percent_of_their_mean_size": 7.3}}}]}